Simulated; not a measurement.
{"formula": "Ba4GdSbO8", "space_group": "Cmmm", "property": "magnetic ordering temperature, exchange couplings and magnons", "method": {"name": "r²SCAN fit to collinear orders' energies, with a classical Monte Carlo", "program": "The DFT code and UppASD 6.0.2", "known_error": "Our tests had too few crystals with such spins to give its error."}, "notes": ["These values belong to the calculated collinear order, which may well not be the real one, and another order would have others.", "The couplings are from the energies of collinear orders, with the relaxed crystal held. 10 runs were made, in cells of up to 28 atoms. The k-meshes have 18 to 24 points.", "The model leaves out anisotropy, which can hold a collinear order against a small gain.", "The Curie–Weiss temperature is much rougher than an ordering temperature, and can have the wrong sign where couplings compete.", "A coupling's neighbours are the number of such pairs that an atom of its first site has, on average.", "With the same couplings, quantum spins S would have mean-field and Curie–Weiss temperatures (S + 1)/S times as large as these classical ones.", "The model leaves out the spins' dipolar energy, which matters where they order at a few kelvin.", "The values leave out spin–orbit coupling.", "The remaining notes are on the crystal's structure and ground state.", "The gap in r²SCAN is typically 20 to 30% too narrow, by our tests.", "r²SCAN can choose the wrong magnetic order, or give one to a crystal that really has none."], "caution": "Some of these results are doubtful; see the notes after them.", "structure": {"cell": {"a": 5.972, "b": 13.518, "c": 6.008}, "sites": [["Ba", "4i", 0, 0.3533, 0], ["Ba", "4j", 0, 0.1486, 0.5], ["Gd", "2a", 0, 0, 0], ["Sb", "2c", 0.5, 0, 0.5], ["O", "4i", 0, 0.1681, 0], ["O", "4j", 0, 0.3493, 0.5], ["O", "8o", 0.2633, 0, 0.2693]], "relaxed_in": "r²SCAN", "starting_structure": "a guess, made by putting other elements into another crystal's structure, and relaxing or resizing it with learned potentials"}, "values": {"curie_temperature_K": null, "mean_field_temperature_K": null, "curie_weiss_temperature_K": -0.25, "model_keeps_the_order": false, "magnon_bandwidth_meV": null, "mean_spins_with_what_they_induce_μB": {"Gd": 7.0}, "chief_couplings": [{"pair": "Gd–Gd", "distance_Å": 5.97, "neighbours": 2, "J_meV": -0.01}, {"pair": "Gd–Gd", "distance_Å": 6.01, "neighbours": 2, "J_meV": -0.01}, {"pair": "Gd–Gd", "distance_Å": 7.39, "neighbours": 4, "J_meV": 0.0}, {"pair": "Gd–Gd", "distance_Å": 8.47, "neighbours": 4, "J_meV": 0.0}]}, "ground_state": {"method": "r²SCAN", "program": "dft", "energy_above_hull_meV_per_atom": 0, "magnetic_order": "ferromagnetic", "kind_of_order_is_decided_in_this_method": false}, "notes_on_the_results": {"notes": ["They are fitted to E = −Σ J e·e over pairs of unit vectors, so a positive J favours parallel spins. There are 4 couplings, out to 8.5 Å, which take in those of longer bonds. The fit misses the energies by 0.00 meV per spin, where those energies span 0.06 meV per spin. One of the orders lies 0.05 meV per spin below the calculated order.", "All of one atom's couplings add up to: Gd −0.06 meV.", "Cooled in UppASD, the model ends in a spiral or canted state, 0.06 meV per spin below this order. In that state the Gd–Gd pairs at 5.97 Å that are parallel in this order have a mean cosine of −1.00, and the Gd–Gd pairs at 6.01 Å that are parallel in this order have a mean cosine of −1.00.", "In a classical Monte Carlo (UppASD) the cooled state orders at 0.06 K, against 0.17 K in mean field. Since that state isn't the collinear order that was calculated, neither of its temperatures is given as a value. In one direction its order has next to no stiffness, since its layers or chains are hardly coupled or since couplings cancel, and a lone layer or chain of such spins never quite orders. So the Monte Carlo's figure is only an estimate: the temperature at which the order spreads across the finite sample that was simulated, or across one of its layers. Whether and where the real crystal orders would depend on its anisotropy and on quantum fluctuations, which are left out.", "The remaining notes are on the crystal's structure and ground state.", "The magnetic order is undecided, since the lowest states are too close to rank with confidence.", "The gap depends on the order: in r²SCAN and on the same k-points, another state, with opposed spins and no net moment, has a gap that is 0.05 eV wider."]}, "run_times": {"this_property": ["r²SCAN single point, 6 runs (28 atoms, spin-polarised): from 26 s to 38 s (both of those: 24 k-points) on 4 vCPUs (Intel Xeon), summing to 3.0 min.", "r²SCAN single point, 4 runs (28 atoms, spin-polarised): from 9 s to 16 s (both of those: 18 k-points) on 16 vCPUs, summing to 54 s.", "UppASD, classical Heisenberg Monte Carlo temperature scan with the model's ground state (1 spin and 6 couplings per cell, supercells of some thousands of spins): 41 s on 16 vCPUs (AMD EPYC).", "Together these used 37 vCPU-minutes."]}}